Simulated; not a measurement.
{"formula": "LiBi2IrO6", "space_group": "P2_1/c", "property": "effective masses", "method": {"name": "r²SCAN without spin–orbit coupling or phonons, as the bare bands' conductivity masses, averaged over each edge's carriers at 300 K", "program": "The DFT code and BoltzTraP2 26.3.1"}, "notes": ["A carrier's mass is the harmonic mean over directions.", "The distance to the next band is the least at one k-point, among the states within 0.1 eV of the edge.", "Spin–orbit coupling on its heavy atoms can change the masses markedly.", "The moments are held in their order, which a real crystal may have lost at 300 K. Another order, even of nearly the same energy, can halve or double a heavy mass.", "The remaining notes are on the crystal's structure and ground state.", "The magnetic orders were compared without spin–orbit coupling, which is strong on Ir, and can change which is lowest.", "r²SCAN can choose the wrong magnetic order, or give one to a crystal that really has none."], "caution": "Some of these results are doubtful; see the notes after them.", "structure": {"cell": {"a": 5.474, "b": 5.923, "c": 9.428, "beta": 124.17}, "sites": [["Li", "2a", 0, 0, 0], ["Bi", "4e", 0.2258, 0.0766, 0.7279], ["Ir", "2d", 0.5, 0, 0.5], ["O", "4e", 0.1545, 0.0456, 0.2574], ["O", "4e", 0.2046, 0.668, 0.0232], ["O", "4e", 0.3812, 0.2354, 0.0622]], "relaxed_in": "r²SCAN", "starting_structure": "a guess, made by putting other elements into another crystal's structure, and relaxing or resizing it with learned potentials"}, "values": {"electron_mass_mₑ": 3.3, "electron_masses_by_direction_mₑ": {"along b": 1.9, "at 11° from the normal to the ab plane": 3.6, "at 11° from a": 7.5}, "electron_density_of_states_mass_mₑ": 3.6, "effective_density_of_conduction_states_at_300_K_per_cm3": 1.7e+20, "distance_to_the_next_conduction_band_of_its_spin_eV": 0.0, "hole_mass_mₑ": 1.9, "hole_masses_by_direction_mₑ": {"at 14° from the normal to the ab plane": 1.6, "along b": 1.9, "at 14° from a": 2.0}, "hole_density_of_states_mass_mₑ": 2.7, "effective_density_of_valence_states_at_300_K_per_cm3": 1.1e+20, "distance_to_the_next_valence_band_of_its_spin_eV": 0.0}, "ground_state": {"method": "r²SCAN", "program": "dft", "energy_above_hull_meV_per_atom": 7, "magnetic_order": "antiferromagnetic"}, "notes_on_the_results": {"notes": ["The gap of these bands, 0.43 eV, is well under HSE06's, 1.32, but HSE06 can overstate the gaps of such compounds, so either may be the nearer.", "The real crystal may be a metal, without these band edges.", "The magnetic cell is twice as large as the crystal's primitive cell. That folds the bands, so the next band can be the same one, brought from another wavevector.", "The remaining notes are on the crystal's structure and ground state.", "The ground state's band edges weren't searched for again with spin–orbit coupling, so its gap with that may be too wide.", "Without a U, the gap in r²SCAN of a compound with moments on an open d shell can be several times too narrow."], "on_the_method": {"known_error": "We have no test on magnets or on bands as narrow as its electrons', whose masses depend strongly on the functional, and whose real carriers often hop as small polarons."}}, "run_times": {"this_property": ["r²SCAN single point with band energies, 6 runs (40 atoms, 80 k-points, spin-polarised): from 47 s (bands at 1 k-point) to 8.1 min (bands at 320 k-points) on 16 vCPUs (Intel Xeon), summing to 24 min.", "BoltzTraP2, band interpolation and Boltzmann transport (40 atoms, 20 bands, 529 irreducible k-points): 7 s on 4 vCPUs (Intel Xeon).", "Together these used 6.3 vCPU-hours."]}}